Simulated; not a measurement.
{"subject": "Segregation of Al to the (10-13)[1-210] symmetric tilt boundary of Ru (hcp)", "series": ["Guests at the (10-13)[1-210] symmetric tilt boundary of Ru (hcp), in which the guest changes", "Al at the grain boundaries of Ru (hcp), in which the boundary changes", "Al at the (10-13)[1-210] symmetric tilt boundary of hcp metals, in which the host changes"], "method": "Plane-wave PAW r²SCAN, at a cutoff of 450 eV, with no spin–orbit coupling, zero-point energy or entropy. The periodic cell has 132 sites and one guest for every 0.67 nm² of the boundary, 8.1 Å from its images. Its size is fixed, and its second boundary, whose atoms are held, is 13.5 Å away. The learned potential PET-MAD proposed forms at the boundary from 22 starts. r²SCAN relaxed 6 of those forms, mostly the likeliest to be lowest. The perfect crystal, in a cell of 96 sites, was searched likewise. The starts had the guest both on sites and in holes, and an atom that it replaces goes to the perfect crystal. A guest beside a vacancy wasn't tried, and a large one may lie lower there. Relaxations ran to 0.015 eV/Å, looser than the program's default, on 6 k-points with a Gaussian smearing of 0.25 eV. Each energy is a single point on 30 k-points, at a smearing of 0.15 eV, with a search for lower electronic states, extrapolated to no smearing. In those the program solves a few k-points and interpolates to the rest, which isn't its default, and the search's trials take a coarser mesh. The other cells' meshes are about as dense. The other methods are such single points on r²SCAN's lowest structures, scaled to their own volume of Ru: PBEsol (360 eV, lengths × 0.9954) and RPBE (360 eV, lengths × 1.0116). Neighbours are an element's atoms up to 1.25 times as far as its nearest. A segregation energy is a form's energy less that of the guest's lowest form in the perfect crystal, so a negative one means that the boundary binds it. Whether the guest would dissolve or precipitate isn't tested.", "known_errors": "In our tests on 14 cases in metals, twice the area moved the lowest segregation energy by 0.04 eV on average (6% of the mean size, and at most 0.20 eV), and the change in the work of separation by 0.05 eV on average (5% of the mean size, and at most 0.39 eV). Harder searches on other potentials found a form over 0.05 eV lower, in the bulk or at the boundary, in none of 40 random cases, and on the faces in 1 of 40.", "lab_check": "This sort missed its lab check, of segregation energies in metals. Differences between guests' enthalpies in one metal were off by 0.43 eV, or 139% of their measured size. The median of three of our higher-energy boundaries stood for a polycrystal. Ours is the lowest site's energy at 0 K, while a measurement is made hot, and averages over many sites.", "clean_boundary": {"method": "r²SCAN", "crystal": "hcp", "disorientation_deg": 62.47, "energy_J_m2": 0.772, "excess_volume_A": 0.11, "work_of_separation_J_m2": 5.85, "roomiest_hole_radius_A": 2.06, "roomiest_hole_radius_in_the_bulk_A": 1.89, "repeat_in_coincidence_cells": 1, "found_by": "A search of 1,768 trials on interatomic potentials, ranked by the learned PET-MAD, varied the grains' slide, the boundary's number of atoms and its repeat, at the crystal's composition. r²SCAN relaxed the lowest candidates, and this is the lowest of those that ended soundly, or the simplest that ties with it."}, "in_the_perfect_crystal": [{"form": "in place of Ru", "r²SCAN": {"site_without_the_guest": {"neighbours": "12 Ru at a mean 2.67 Å", "Voronoi_volume_A3": 13.5}, "guest_to_neighbours_A": {"Ru": [2.67, 2.67, 2.67, 2.67, 2.67, 2.67, 2.72, 2.72, 2.72, 2.72, 2.72, 2.72]}, "guest_Voronoi_volume_A3": 13.8, "largest_move_of_the_host_A": 0.03, "guest_Bader_charge_e": 2.05}}], "at_the_boundary": [{"form": "in place of Ru, 1.3 Å from the plane", "such_places_per_nm2": 9.0, "r²SCAN": {"site_without_the_guest": {"neighbours": "11 Ru at a mean 2.65 Å", "Voronoi_volume_A3": 13.8}, "guest_to_neighbours_A": {"Ru": [2.51, 2.61, 2.64, 2.64, 2.68, 2.68, 2.72, 2.75, 2.75, 2.75, 2.75]}, "guest_Voronoi_volume_A3": 14.2, "largest_move_of_the_host_A": 0.05, "guest_Bader_charge_e": 1.99}}, {"form": "in place of Ru, on the plane (the roomiest site)", "such_places_per_nm2": 4.5, "r²SCAN": {"site_without_the_guest": {"neighbours": "12 Ru at a mean 2.73 Å", "Voronoi_volume_A3": 14.6}, "guest_to_neighbours_A": {"Ru": [2.75, 2.75, 2.75, 2.75, 2.75, 2.75, 2.75, 2.75, 2.76, 2.76, 2.76, 2.76]}, "guest_Voronoi_volume_A3": 15.0, "largest_move_of_the_host_A": 0.06, "guest_Bader_charge_e": 1.88}}, {"form": "in place of Ru, on the plane (the tightest site)", "such_places_per_nm2": 4.5, "r²SCAN": {"site_without_the_guest": {"neighbours": "12 Ru at a mean 2.67 Å", "Voronoi_volume_A3": 13.4}, "guest_to_neighbours_A": {"Ru": [2.61, 2.61, 2.65, 2.65, 2.65, 2.65, 2.72, 2.72, 2.72, 2.72, 2.78, 2.78]}, "guest_Voronoi_volume_A3": 13.7, "largest_move_of_the_host_A": 0.07, "guest_Bader_charge_e": 2.03}}, {"form": "in place of Ru, 2.3 Å from the plane", "such_places_per_nm2": 9.0, "r²SCAN": {"site_without_the_guest": {"neighbours": "12 Ru at a mean 2.69 Å", "Voronoi_volume_A3": 13.7}, "guest_to_neighbours_A": {"Ru": [2.6, 2.68, 2.68, 2.72, 2.72, 2.73, 2.73, 2.73, 2.73, 2.74, 2.76, 2.77]}, "guest_Voronoi_volume_A3": 14.1, "largest_move_of_the_host_A": 0.05, "guest_Bader_charge_e": 1.97}}, {"form": "in place of Ru, 1.3 Å from the plane", "such_places_per_nm2": 9.0, "r²SCAN": {"site_without_the_guest": {"neighbours": "12 Ru at a mean 2.69 Å", "Voronoi_volume_A3": 13.7}, "guest_to_neighbours_A": {"Ru": [2.65, 2.67, 2.68, 2.68, 2.68, 2.69, 2.73, 2.73, 2.74, 2.74, 2.78, 2.79]}, "guest_Voronoi_volume_A3": 14.1, "largest_move_of_the_host_A": 0.06, "guest_Bader_charge_e": 1.99}}, {"form": "in place of Ru, 3.6 Å from the plane", "such_places_per_nm2": 9.0, "r²SCAN": {"site_without_the_guest": {"neighbours": "12 Ru at a mean 2.68 Å", "Voronoi_volume_A3": 13.6}, "guest_to_neighbours_A": {"Ru": [2.65, 2.65, 2.66, 2.68, 2.68, 2.69, 2.73, 2.73, 2.74, 2.74, 2.75, 2.75]}, "guest_Voronoi_volume_A3": 13.9, "largest_move_of_the_host_A": 0.04, "guest_Bader_charge_e": 2.01}}], "cohesion": {"method": "The cell is parted at the weakest cut that was found for the clean boundary (others may be as weak) by 13 Å of vacuum, with a dipole correction, and relaxed. The change in the work of separation is the guest's energy on the faces less that in its lowest form at the boundary (Rice and Wang's measure), so a positive one strengthens it and a negative one embrittles it. This is ideal brittle parting, with no plasticity, and it matters only as far as the guest gathers there. r²SCAN relaxed 3 of the potential's forms on the faces.", "lab_check": "This sort passed its lab check, of the sign of a guest's effect on cohesion in metals. Most of those measurements are loose, and the size of the change is unchecked.", "doubts": ["Some of these results are doubtful; see the notes after them."], "with_the_guest_in_its_lowest_form_on_or_just_under_either_face": {"form": "in place of Ru, in the outermost plane of a face", "r²SCAN": {"site_without_the_guest": {"neighbours": "7 Ru at a mean 2.60 Å"}, "guest_to_neighbours_A": {"Ru": [2.61, 2.65, 2.65, 2.66, 2.66, 2.74, 2.74]}, "largest_move_of_the_host_A": 0.07, "guest_Bader_charge_e": 1.4, "change_in_work_function_eV": -0.04, "segregation_energy_eV": -1.25}, "change_in_work_of_separation_eV_per_guest": {"r²SCAN": -0.74, "PBEsol": -0.84, "RPBE": -0.6}, "at_this_coverage": {"r²SCAN": {"J_m2": -0.18, "percent_of_the_clean_work": -3.0}}, "agreement": "The methods agree on the sign. In r²SCAN, PBEsol and RPBE it lowers the work of separation of the boundary. They span 0.24 eV, or 29% of the largest."}, "with_the_guest_left_where_that_cut_finds_it": "the same form", "notes_on_the_results": {"doubts": ["In r²SCAN, on the faces, the cell without the guest is magnetic, which may be an artefact."]}}, "structure": {"about": "The lowest form at the boundary, relaxed in r²SCAN, in Å, from the guest outwards. The boundary is normal to z.", "cell": [[8.112, 0.0, 0.0], [4.056, 8.217, 0.0], [0.0, 0.0, 26.949]], "atoms": "Al 0.00 0.00 0.00; Ru 0.00 0.05 2.50; Ru 0.00 -0.17 -2.60; Ru 1.37 -1.96 -1.11; Ru -1.37 -1.96 -1.11; Ru 1.35 1.84 -1.40; Ru -1.36 1.84 -1.40; Ru 0.00 -2.42 1.26; Ru 1.36 2.04 1.24; Ru -1.37 2.04 1.24; Ru -2.75 0.07 -0.03; Ru 2.75 0.06 -0.03; Ru 2.70 0.06 2.48; Ru -2.70 0.06 2.48; Ru 2.69 -0.19 -2.61; Ru -2.70 -0.19 -2.61; Ru 2.70 -2.41 1.23; Ru -2.71 -2.41 1.23; Ru 0.00 3.85 -0.10; Ru 0.00 2.26 -3.57; Ru 1.35 -1.95 3.55; Ru -1.35 -1.95 3.55; Ru 1.35 1.81 3.84; Ru -1.36 1.81 3.84; Ru 1.35 -2.19 -3.77; Ru -1.35 -2.19 -3.77; Ru 0.00 -3.95 -2.34; Ru -4.06 -1.95 -1.09; Ru 0.00 3.86 2.55; Ru 4.05 1.84 -1.40; Ru 4.06 2.03 1.22; Ru 2.70 3.87 -0.10; Ru 1.35 0.25 -4.81; Ru -1.36 0.25 -4.81; Ru 2.70 2.26 -3.60; Ru -2.70 2.26 -3.60; Ru 0.00 -0.20 5.06; Ru -2.70 -3.94 -2.35; Ru 2.70 3.86 2.55; Ru -4.06 -1.95 3.55; Ru 2.70 -0.20 5.07; Ru -2.71 -0.20 5.07; Ru 4.05 1.81 3.84; Ru -4.06 -2.19 -3.77; Ru 0.00 -3.97 4.80; Ru 0.00 -1.75 -6.02; Ru 4.06 0.25 -4.80; Ru 0.00 2.25 6.04; Ru 0.00 2.03 -6.21; Ru 1.35 4.04 -5.00; Ru -1.35 4.04 -5.00; Ru 5.40 3.87 -0.10; Ru 1.35 -2.21 6.23; Ru -1.35 -2.21 6.23; Ru -2.71 -3.97 4.81; Ru 2.70 -1.74 -6.02; Ru -2.71 -1.74 -6.02; Ru 2.70 2.25 6.04; Ru -2.70 2.25 6.04; Ru 2.70 2.03 -6.21; Ru -2.71 2.03 -6.21; Ru -5.42 -3.94 -2.35; Ru 5.41 3.86 2.55; Ru 1.35 0.24 7.26; Ru -1.35 0.24 7.26; Ru 1.35 0.03 -7.43; Ru -1.36 0.03 -7.43; Ru 4.05 4.04 -5.00; Ru -4.06 -2.20 6.23; Ru -5.41 -3.97 4.81; Ru 1.35 -3.74 -7.25; Ru -1.35 -3.74 -7.25; Ru 4.06 0.24 7.26; Ru 4.05 0.02 -7.43; Ru 1.35 4.02 7.46; Ru -1.35 4.02 7.45; Ru 0.00 -1.75 8.47; Ru 1.35 2.48 -8.41; Ru -1.35 2.48 -8.41; Ru 0.00 -1.98 -8.67; Ru 0.00 2.03 8.67; Ru 2.70 -1.75 8.47; Ru -2.71 -1.75 8.47; Ru -4.06 -3.75 -7.23; Ru 2.70 -1.98 -8.68; Ru -2.71 -1.98 -8.68; Ru 2.70 2.03 8.67; Ru -2.71 2.03 8.67; Ru 4.05 4.03 7.46; Ru 0.00 0.46 -9.63; Ru 4.05 2.48 -8.41; Ru 1.35 0.02 9.88; Ru -1.35 0.02 9.88; Ru 2.70 0.46 -9.63; Ru -2.71 0.46 -9.63; Ru 1.35 -3.75 9.70; Ru -1.35 -3.75 9.70; Ru 4.05 0.02 9.88; Ru 1.35 -4.00 -9.92; Ru -1.36 -4.00 -9.92; Ru 1.35 -1.60 -10.92; Ru -1.35 -1.60 -10.92; Ru -4.06 -3.74 9.70; Ru 1.35 2.48 10.86; Ru -1.35 2.48 10.86; Ru 1.35 2.21 -10.99; Ru -1.35 2.21 -10.99; Ru 0.00 -1.98 11.13; Ru -4.06 -4.00 -9.93; Ru 2.70 -1.98 11.13; Ru -2.71 -1.98 11.13; Ru -4.06 -1.60 -10.92; Ru 4.05 2.48 10.86; Ru 4.05 2.21 -10.99; Ru 0.00 0.46 12.08; Ru 0.00 0.24 -12.25; Ru 2.70 0.46 12.08; Ru -2.71 0.46 12.08; Ru 2.70 0.24 -12.25; Ru -2.71 0.24 -12.25; Ru 0.00 -3.53 -12.25; Ru -2.71 -3.53 -12.25; Ru 1.35 -4.00 12.38; Ru -1.36 -4.00 12.38; Ru 1.35 -1.60 13.37; Ru -1.35 -1.60 13.37; Ru -4.06 -4.00 12.38; Ru 1.35 2.21 13.45; Ru -1.35 2.21 13.45; Ru -5.41 -3.53 -12.25; Ru -4.06 -1.60 13.37; Ru 4.05 2.21 13.45"}, "run_times": ["relaxations with the learned potential PET-MAD, which propose the guest's sites, 3 runs (96 to 132 atoms): 134 to 264 s each on 16 vCPUs (AMD EPYC, Intel Xeon).", "r²SCAN relaxation, 12 runs (96 to 132 atoms): 79 to 1,474 s each on 8 vCPUs (AMD EPYC, AMD EPYC 9755, Intel Xeon).", "r²SCAN single point, with a search for lower electronic states, in the DFT code, 2 runs (96 atoms): 659 to 691 s each on 8 vCPUs (AMD EPYC).", "PBEsol stresses of the perfect crystal, for its lattice, in the DFT code (2 atoms): 13 s on 16 vCPUs (AMD EPYC).", "PBEsol single point, with a search for lower electronic states, in the DFT code, 2 runs (96 atoms): 295 to 441 s each on 8 vCPUs (AMD EPYC).", "RPBE stresses of the perfect crystal, for its lattice, in the DFT code (2 atoms): 13 s on 16 vCPUs (AMD EPYC).", "RPBE single point, with a search for lower electronic states, in the DFT code, 2 runs (96 atoms): 255 to 530 s each on 8 vCPUs (AMD EPYC).", "r²SCAN single point, with a search for lower electronic states, in the DFT code, 7 runs (132 atoms): 803 to 2,409 s each on 16 vCPUs (AMD EPYC, Intel Xeon).", "PBEsol single point, with a search for lower electronic states, in the DFT code, 2 runs (132 atoms): 613 to 1,053 s each on 16 vCPUs (Intel Xeon).", "PBEsol single point, with a search for lower electronic states, in the DFT code, 2 runs (132 atoms): 26 to 39 s each on one H200.", "RPBE single point, with a search for lower electronic states, in the DFT code (132 atoms): 617 s on 16 vCPUs (Intel Xeon).", "RPBE single point, with a search for lower electronic states, in the DFT code, 2 runs (132 atoms): 26 to 37 s each on one H200.", "r²SCAN relaxation, 4 runs (132 to 133 atoms): 247 to 779 s each on 16 vCPUs (AMD EPYC, Intel Xeon).", "r²SCAN single point, with a search for lower electronic states, in the DFT code (132 atoms): 282 s on one H200.", "r²SCAN single point, with a search for lower electronic states, in the DFT code, 2 runs (132 atoms): 2,425 to 2,489 s each on 32 vCPUs (AMD EPYC, Intel Xeon).", "RPBE single point, with a search for lower electronic states, in the DFT code, in which at least one calculation stopped for want of memory: 336 s on 16 vCPUs (Intel Xeon).", "RPBE single point, with a search for lower electronic states, in the DFT code (132 atoms): 741 s on 32 vCPUs (Intel Xeon)."]}